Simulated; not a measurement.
{"kind": "a ferroelectric domain wall in a random alloy", "material": "Hf₀.₉₂₉Si₀.₀₇₁O₂", "phase": "the polar orthorhombic phase (Pca2₁), with its long axis a, its polar and spacer layers of oxygen stacked along b, and its polar axis c. Its non-polar parent is taken as the cubic fluorite", "condition": "on its own relaxed lattice", "wall": "180° wall on (010), with the tetragonal pattern reversed and the polar layers in register, which is locally Pbca", "domains": "B is A under the operation (a,b,−c) about a cation's site of the cubic fluorite. The tetragonal pattern is the oxygen columns' alternating shift along a.", "route": "As the wall moves, each oxygen stays within its own tetrahedron of cations.", "method": "Plane-wave PAW DFT at 0 K, with no applied field and no zero-point energy, in the DFT code, whose builds are named with the runs below. The main method is r²SCAN+rVV10, on whose forces the structures were relaxed. The periodic cell has 168 sites and two walls, and is 35 Å long. The learned potential PET-MAD proposed some starts and steps.", "no_result": "On relaxing in r²SCAN+rVV10, even a single domain didn't stay polar throughout. In its two polarities, 1 and 1 of its 14 rows went nearly halfway to reversing, or further.", "run_times": ["r²SCAN+rVV10 relaxation of the unit cell, with starts or steps proposed by the learned potential PET-MAD, and its Berry phases (12 atoms): 73 s on 8 vCPUs (AMD EPYC).", "r²SCAN+rVV10 relaxations and elastic bands of a clean wall in the DFT code, with starts or steps proposed by the learned potential PET-MAD and a rough term for long-range fields (84 atoms): 2,185 s on 16 vCPUs (AMD EPYC).", "r²SCAN+rVV10 single points, with a search for lower electronic states (84 atoms): 265 s on 16 vCPUs (AMD EPYC).", "r²SCAN+rVV10 relaxations of the alloy's two single domains, in the DFT code, with starts or steps proposed by the learned potential PET-MAD (168 atoms): 997 s on 16 vCPUs (AMD EPYC 9755)."]}